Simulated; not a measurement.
{"formula": "RaGaAtO6", "space_group": "P312", "property": "effective masses", "method": {"name": "r²SCAN without spin–orbit coupling or phonons, as the bare bands' conductivity masses, averaged over each edge's carriers at 300 K", "program": "The DFT code and BoltzTraP2 26.3.1"}, "notes": ["A carrier's mass is the harmonic mean over directions.", "The distance to the next band is the least at one k-point, among the states within 0.1 eV of the edge.", "Spin–orbit coupling on its heavy atoms can change the masses markedly.", "Coordinates of k are in the reciprocal axes of the conventional cell.", "The remaining notes are on the crystal's structure and ground state.", "Nearly all the compounds of At and Ra from which the hull is built are copies of like elements' compounds, so a missing competing phase is likelier than usual.", "Spin–orbit coupling, left out unless a result names it, is strong in At. In our r²SCAN tests it raised four astatides' formation energies by 0.2 eV per At atom, lowered KAtF₄'s by as much, and narrowed the astatides' gaps by up to 0.9 eV.", "The gap in r²SCAN is typically 20 to 30% too narrow, by our tests."], "caution": "Some of these results are doubtful; see the notes after them.", "values": {"electron_mass_mₑ": 0.62, "electron_masses_by_direction_mₑ": {"in the ab plane": 0.57, "along c": 0.75}, "electron_density_of_states_mass_mₑ": 0.59, "effective_density_of_conduction_states_at_300_K_per_cm3": 1.1e+19, "conduction_bottom_at": "Γ", "distance_to_the_next_conduction_band_eV": 4.55, "hole_mass_mₑ": 3.2, "hole_masses_by_direction_mₑ": {"in the ab plane": 3.6, "along c": 2.6}, "hole_density_of_states_mass_mₑ": 9.0, "effective_density_of_valence_states_at_300_K_per_cm3": 6.8e+20, "valence_top_at": "near k = (0.12, 0.12, 0.07)", "distance_to_the_next_valence_band_eV": 0.0}, "structure": {"cell": {"a": 5.313, "c": 6.015}, "sites": [["Ra", "1a", 0, 0, 0], ["Ga", "1d", "1/3", "2/3", 0.5], ["At", "1f", "2/3", "1/3", 0.5], ["O", "6l", 0.0007, 0.3886, 0.6891]], "relaxed_in": "r²SCAN", "starting_structure": "a guess, made by putting other elements into another crystal's structure, with its cell estimated from like compounds, by learned potentials and a fit to DFT's volumes"}, "ground_state": {"method": "r²SCAN", "program": "dft", "energy_above_hull_meV_per_atom": 63, "magnetic_order": "none"}, "notes_on_the_results": {"on_the_method": {"known_error": "We have no test on bands as narrow as its holes', whose masses depend strongly on the functional, and whose real carriers often hop as small polarons, while in our tests the electrons' masses of 12 semiconductors were 8% off HSE06's."}}, "run_times": {"this_property": ["r²SCAN single point with band energies, 3 runs (9 atoms, 81 k-points): from 10 s (bands at 1 k-point) to 30 s (bands at 68 k-points) on 4 vCPUs (Intel Xeon), summing to 57 s.", "r²SCAN single point with band energies, 3 runs (9 atoms, 81 k-points): from 11 s (bands at 280 k-points) to 28 s (bands at 320 k-points) on 16 vCPUs, summing to 54 s.", "BoltzTraP2, band interpolation and Boltzmann transport (9 atoms, 4 bands, 367 irreducible k-points): 6 s on 4 vCPUs (Intel Xeon).", "Together these used 19 vCPU-minutes."]}}